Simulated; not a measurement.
{"property": "binding of a point defect to a dislocation", "host": "Ru", "host_structure": "hcp", "dislocation": "basal ⟨a⟩ edge dislocation", "burgers_vector": "1/3⟨11-20⟩, 2.69 Å long", "line": "⟨1-100⟩", "glide_plane": "(0001)", "defect": "Ga in place of Ru", "series": ["Substitutes for Ru, and its vacancy, at the basal ⟨a⟩ edge dislocation in Ru, by defect", "Ga in place of Ru at the dislocations of Ru, by dislocation", "Substitutional Ga at the basal ⟨a⟩ edge dislocation in hcp elements, by host"], "definition": "The defect's energy in the perfect crystal less that at its best place found at the core, each over the same cell without it, so that a positive value means attraction. The defect is defined by the atoms added and removed, and may take any shape.", "cell": "A periodic cell of 744 atoms, 9.3 Å long along the line, has two straight dislocations of opposite sign. Each lies 23 Å from the nearest other, and the cell was strained to cancel its mean normal stresses across the line, which leaves shear stresses of up to 1.7 GPa. Like dislocations repeat every 42 Å on a glide plane, which makes a split or spread core narrower than a lone one. One dislocation takes the defect.", "method": "Plane-wave PAW DFT in our DFT code, at 0 K, with no vibrations or spin–orbit coupling. Every run has a cutoff of 330 eV (the middle of its fade, and below the program's default for many elements), with our DFT code's larger frozen core for Ru, and Gaussian smearing of 0.25 eV. PBEsol relaxed the structures, at its own lattice. The values in r²SCAN and RPBE are single points on those, scaled to each one's own volume. Each supercell's energy follows our DFT code's search for lower electronic states, magnetic ones included. The reference is a perfect supercell of 256 atoms with the same length along the line. Forces are under 0.02 eV/Å, with the atoms over 11 Å across the line from the defect held, on a 1×1×2 k-mesh that is shifted by a quarter step. Half-shifted meshes of 2×2×6 and 3×3×7 in the two cells, run from the same moments with no new search, change PBEsol's binding by +0.00 eV, which is added to each method's value. They also decide between places within 0.08 eV.", "search": "At the core the learned potential PET-MAD made 47 relaxations, from unlike sites and from random leaps. DFT relaxed 6 structures: the lowest of those and some sites picked for their strain or bonding. The perfect crystal was searched likewise, with 1 in DFT.", "known_errors": "This kind of calculation narrowly missed its check against measurements. r²SCAN gave 9 of 13 bindings within a factor of 1.5 (median error 18%), while H in Al, N in Fe, O in Ta and Ag in Al were 36 to 70% too weak. Differences between like cases had 13 of 16 signs right, but a median error of 53%, where 50% was allowed. That covers only the hosts Al, Fe, Ni, Cu, Ag, Ta and W. In a test with embedded-atom potentials, this cell bound a vacancy 35% more strongly in Mg and 9% more strongly in Zr than a cell over twice as wide. In 5 DFT repeats, a line at least half as long again changed the binding by 0.015 eV (3%) on average. In 11 random cases, a search twice as wide and from another seed changed none by over 0.03 eV (3%). On nine bindings in Al, Cu, Mo and W, eight of them in smaller cells, r²SCAN in VASP differed by 0.012 eV (2%) on average, and by at most 0.035 eV (9%). On 27 in Al, Nb and Ta it differed by 0.029 eV (4%) on average, and most for Fe, whose moments differed too: by 0.12 eV (14%) in Ta, and by 0.23 eV in Nb, where our DFT code found no binding. In 58 tests of r²SCAN, PBEsol and RPBE on small cells, these settings gave forces within 0.5% of those at 600 eV with the default cores.", "binding_energy_eV": {"PBEsol": 1.28, "r²SCAN": 1.31, "RPBE": 1.24}, "agreement": "All find attraction. They span 0.07 eV, or 5% of their mean size.", "by_place": {"about": "PBEsol's binding at each unlike place that it relaxed, on the relaxations' mesh, plus the finer meshes' change of the best place's binding. So the other rows can be 0.1 eV off.", "columns": ["x from the core's middle (Å)", "y", "the clean site's volume (% over the crystal's)", "nearest atoms", "binding (eV)"], "rows": [[0.3, 1.8, 8.9, "10 Ru at 2.49–3.04 Å", 1.28], [-1.2, 1.8, 11.2, "10 Ru at 2.51–3.01 Å", 1.18], [3.2, 1.8, 12.0, "12 Ru at 2.55–3.16 Å", 0.86], [-3.5, -0.4, -2.5, "11 Ru at 2.49–2.76 Å", 0.76], [-2.3, -2.6, -5.0, "12 Ru at 2.53–2.85 Å", 0.04], [8.3, -10.9, -0.2, "12 Ru at 2.65–2.71 Å", 0.02, "between the dislocations"]]}, "structures_in_PBEsol": {"about": "Of the main states. Atoms are given in Å from the guest, with z along the line, and at the core y normal to (0001). The crystal's nearest neighbours are 2.66 Å apart. A Löwdin charge depends on its basis, and suits only a comparison of the two places.", "clean_core": {"atoms_unlike_the_crystal's_by_common_neighbour_analysis_in_4.66_ang_of_line": {"fcc": 4, "other": 10}}, "at_the_core": {"ang_from_the_core's_middle": 1.8, "side": "away from the extra half-plane (stretched)", "clean_site's_Voronoi_volume_percent_over_the_crystal's": 8.9, "nearest_atoms": "10 Ru at 2.49–3.04 Å", "ang_off_its_site": 0.19, "host_atoms_that_moved_over_0.3_bonds": 0, "Lowdin_charge_e": -0.73, "moment_added_to_the_cell_muB": 0.0, "atoms": ["Ga 0.00 0.00 0.00", "Ru -0.04 -2.21 -1.15", "Ru 0.00 2.02 1.49", "Ru -1.51 2.05 -0.88", "Ru 1.52 2.06 -0.87", "Ru 1.19 -2.27 1.21", "Ru -1.26 -2.29 1.22", "Ru 1.84 -0.03 2.25", "Ru -1.85 -0.06 2.27", "Ru 1.80 -0.03 -2.44", "Ru -1.83 -0.05 -2.43", "Ru -3.24 0.03 -0.13", "Ru 3.25 0.02 -0.14", "Ru 2.43 -2.23 -1.09", "Ru -2.50 -2.25 -1.08", "Ru 0.00 1.99 -3.16", "Ru -2.94 2.11 1.43", "Ru 2.95 2.12 1.41"]}, "in_the_perfect_crystal": {"nearest_atoms": "12 Ru at 2.66–2.71 Å", "ang_off_its_site": 0.0, "host_atoms_that_moved_over_0.3_bonds": 0, "Lowdin_charge_e": -0.73, "moment_added_to_the_cell_muB": 0.0, "atoms": ["Ga 0.00 0.00 0.00", "Ru 0.00 2.16 1.55", "Ru 0.00 -2.16 1.55", "Ru 1.35 -2.16 -0.78", "Ru 1.35 2.16 -0.78", "Ru -1.35 2.16 -0.78", "Ru -1.35 -2.16 -0.78", "Ru 1.35 0.00 -2.35", "Ru -1.36 0.00 2.34", "Ru 1.36 0.00 2.34", "Ru -1.35 0.00 -2.35", "Ru 2.71 0.00 0.01", "Ru -2.71 0.00 0.00", "Ru 2.69 2.12 1.55", "Ru 2.69 -2.12 1.55", "Ru -2.69 2.12 1.55", "Ru -2.69 -2.12 1.55", "Ru 0.00 2.12 -3.11", "Ru 0.00 -2.12 -3.11"]}}, "run_times": ["PBEsol relaxation of the host alone in the dipole's cell, with a search for lower electronic states, in our DFT code (744 atoms): 293 s on one H200.", "a search of a defect's sites and shapes, with the learned potential PET-MAD, 2 runs (256 to 744 atoms): 123 to 433 s each on 16 vCPUs (AMD EPYC).", "PBEsol relaxation of the defect in the dipole's cell, with a search for lower electronic states, in our DFT code, 6 runs (744 atoms): 213 to 225 s each on one H100.", "PBEsol single point of the host alone in the dipole's cell, on a finer mesh, in our DFT code, 2 runs (744 atoms): 91 to 172 s each on one H200.", "PBEsol single point of the defect in the dipole's cell, on a finer mesh, in our DFT code, which lacked memory, which ended unfinished: 675 s on 32 vCPUs (AMD EPYC).", "PBEsol single point of the defect in the dipole's cell, on a finer mesh, in our DFT code (744 atoms): 130 s on one H100.", "r²SCAN single point of the defect in the dipole's cell, with a search for lower electronic states, in our DFT code (744 atoms): 386 s on one H100.", "r²SCAN single point of the host alone in the dipole's cell, with a search for lower electronic states, in our DFT code (744 atoms): 313 s on one H200.", "RPBE single point of the defect in the dipole's cell, with a search for lower electronic states, in our DFT code (744 atoms): 204 s on one H100.", "RPBE single point of the host alone in the dipole's cell, with a search for lower electronic states, in our DFT code (744 atoms): 185 s on one H200.", "PBEsol relaxation of the host alone in the perfect supercell, with a search for lower electronic states, in our DFT code (256 atoms): 671 s on 16 vCPUs (AMD EPYC).", "PBEsol relaxation of the defect in the perfect supercell, with a search for lower electronic states, in our DFT code (256 atoms): 27 s on one H100.", "PBEsol single point of the host alone in the perfect supercell, on a finer mesh, in our DFT code (256 atoms): 28 s on one H200.", "PBEsol single point of the defect in the perfect supercell, on a finer mesh, in our DFT code (256 atoms): 31 s on one H100.", "r²SCAN single point of the defect in the perfect supercell, with a search for lower electronic states, in our DFT code (256 atoms): 37 s on one H100.", "r²SCAN single point of the host alone in the perfect supercell, with a search for lower electronic states, in our DFT code (256 atoms): 1,040 s on 16 vCPUs (AMD EPYC).", "RPBE single point of the defect in the perfect supercell, with a search for lower electronic states, in our DFT code (256 atoms): 30 s on one H100.", "RPBE single point of the host alone in the perfect supercell, with a search for lower electronic states, in our DFT code (256 atoms): 582 s on 16 vCPUs (AMD EPYC)."]}